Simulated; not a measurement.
{"material": "F-43m YNiBi(100) on Fm-3m SnF₃(100)", "family": "junctions of semiconductors and insulators", "design": {"substrate": "SnF3", "film": "YNiBi", "fit": 1}, "method": "One abrupt interface between two stoichiometric slabs in vacuum, at 0 K, with the film strained to the substrate. Indices are on the axes of each space group's standard setting. Each crystal was relaxed beforehand in r²SCAN+rVV10 in VASP. The learned potential PET-MAD ranked its faces and endings, and with D3 chose the arrangement, and but for magnetic metals and some other magnets set the film's thinning and inner displacements and each slab's far face, which DFT holds as they are. r²SCAN+rVV10 in our DFT code (PAW, 480 eV, dipole correction) relaxed up to 6 Å on each side of the interface, and the same atoms of each slab alone, for up to three pairs of endings. The values are those of the pair with the highest work of separation less the cost of its two cuts, which is the potential's less what the bare slabs gain in DFT. Band edges are those of the unstrained bulk crystals in HSE06, plus any spin–orbit shift from r²SCAN in VASP, lined up by the atoms' potentials in each slab's middle, and followed to the interface along any field there.", "check_against_measurements": {"summary": "The valence offsets were compared with published measurements on 103 pairs, whatever face was measured, and the conduction offsets on 40, many of them derived from measured gaps. They were 0.91 and 0.93 eV off (root mean square). Half of the valence offsets were within 0.38 eV, but 19 missed by over 1 eV, and the worst by 3.9 eV. Sorted afterwards, those with a face that is said to be made neutral by a partly filled plane, or with a warning of a field, did no better than predicting no change, and those with a gap of over 6 eV were about 1.2 eV off. The work and the dipole are unchecked. About a fifth of the library was added after this comparison: most of its magnets, ordered alloys and semimetals, every crystal of over 24 atoms, and those with Pr, Nd or a noble gas.", "properties": {"valence offset": {"bar": "missed, with a mean error in a change of 0.92 eV, against a bar of 0.35 and 1.76 for predicting no change", "least_change_taken_as_resolved": "0.95 eV"}, "conduction offset": {"bar": "missed, with a mean error in a change of 0.70 eV, against a bar of 0.35 and 1.42 for predicting no change", "least_change_taken_as_resolved": "0.95 eV"}}}, "known_limit": "Our DFT code often warns that a k-mesh, which is shifted off Γ, lacks the crystal's symmetry. For 107 bulk crystals with that warning, the HSE06 gaps were within 0.1 eV of VASP's. Its effect on the slabs is untested.", "warnings": ["Spin–orbit coupling may close or invert YNiBi's gap, which these edges don't allow for, so they may be out by a few tenths of an eV.", "Nothing tests how far the two crystals would react in time, or whether this interface could be grown. Other faces, endings or oxygen contents can give very different values."], "caution": "Some of these results are doubtful; see the notes after them.", "substrate": {"formula": "SnF3", "space_group": "Fm-3m", "lattice_lengths_A": [8.683, 8.683, 8.683], "face": "(100)", "cells_in_the_ending": 1, "outer_planes_before_relaxing": "F, Sn₂F₄ at 2.0 Å", "on_the_relaxed_bare_face": "each element's outermost atom lies at a depth of 0.0 Å for F and 1.7 Å for Sn", "hse06_gap_eV": 3.97, "r2scan_rvv10_gap_without_spin_orbit_coupling_eV": 3.2, "spin_orbit_coupling_included": true, "bare_ionisation_energy_eV": 8.16, "bare_electron_affinity_eV": 4.19}, "film": {"formula": "YNiBi", "space_group": "F-43m", "lattice_lengths_A": [6.427, 6.427, 6.427], "face": "(100)", "cells_in_the_ending": 2, "outer_planes_before_relaxing": "Ni, Y₂Bi₂ at 1.6 Å", "on_the_relaxed_bare_face": "each element's outermost atom lies at a depth of 0.0 Å for Ni, 1.2 Å for Bi and 1.4 Å for Y", "note": "The lattice lengths are the unstrained crystal's, and the bare levels the strained film's.", "hse06_gap_eV": 0.22, "r2scan_rvv10_gap_without_spin_orbit_coupling_eV": 0.3, "spin_orbit_coupling_included": true, "bare_ionisation_energy_eV": 3.47, "bare_electron_affinity_eV": 3.25}, "fit": "2 cells of YNiBi(100) on 1 of SnF₃(100), with [001] along [011], in 37.7 Å² and 82 atoms; the film is strained by −4.5% and −4.5% in the plane and +2.6% along its normal", "values": {"valence_offset_eV": 3.8, "conduction_offset_eV": 0.05, "work_of_separation_J_per_m2": 1.0, "shortest_distance_across_A": 2.27, "interface_dipole_eV": -0.89, "alignment": "between types I and II, as the two conduction edges are nearly level"}, "standard_errors": {}, "definitions": {"valence_offset_eV": "The film's valence edge less the substrate's.", "conduction_offset_eV": "The film's conduction edge less the substrate's.", "work_of_separation_J_per_m2": "The energy to part the interface into two relaxed slabs, with the film still strained.", "shortest_distance_across_A": "The shortest distance between an atom of the substrate and one of the film.", "interface_dipole_eV": "How far joining raises the film's levels against the substrate's, from where a common vacuum level puts them."}, "search": ["the learned potential PET-MAD, with D3's dispersion, relaxed 32 placings, and has a work of separation of 1.10 J/m² for this one", "SnF₃ ends, before relaxing and in one cell of its face, in F, Sn₂F₄ at 2.0 Å", "YNiBi(100) is made neutral by a partly filled outer plane, and ends, before relaxing and in 2 cells of its face, in Ni, Y₂Bi₂ at 1.6 Å"], "other_endings": [], "bonding": "shortest distance across 2.27 Å (Y–F, the film's atom first); contacts within 1.17 times their covalent radii and 0.7 Å of both atoms' shortest: Y–F 5.3 per nm² at 2.27–2.37 Å, Ni–Sn 2.7 per nm² at 2.41 Å", "structure": {"cell_A": [[6.14, 0.0, 0.0], [0.0, 6.14, 0.0], [0.0, 0.0, 57.6]], "symbols": "F Sn Sn F F F F F F Sn Sn F F F F F F Sn Sn F F F F F F Sn Sn F F F F F F Sn Sn F F F F F Ni Y Bi Y Bi Ni Ni Y Bi Y Bi Ni Ni Y Bi Y Bi Ni Ni Y Bi Y Bi Ni Ni Y Bi Y Bi Ni Ni Y Bi Y Bi Ni Ni Y Bi Y Bi Ni", "substrate_atoms": 40, "positions_from_the_learned_potential_A": [[6.09, 0.2, 7.02], [6.13, 5.79, 8.85], [3.08, 2.63, 8.7], [4.72, 1.02, 9.35], [1.42, 4.4, 8.64], [4.71, 4.39, 8.68], [1.4, 1.03, 9.31], [0.01, 5.29, 10.77], [3.07, 3.05, 10.85], [3.07, 3.07, 12.88], [6.14, 0.0, 12.88], [1.67, 4.47, 12.88], [4.47, 1.67, 12.88], [1.67, 1.67, 12.88], [4.47, 4.47, 12.88], [3.07, 3.07, 14.86], [6.14, 0.0, 15.23], [0.0, 0.0, 17.22], [3.07, 3.07, 17.22], [4.74, 1.4, 17.22], [1.4, 4.74, 17.22], [4.74, 4.74, 17.22], [1.4, 1.4, 17.22], [0.0, 0.0, 19.2], [3.07, 3.07, 19.58], [3.07, 3.07, 21.56], [0.0, 0.0, 21.56], [1.67, 4.47, 21.56], [4.47, 1.67, 21.56], [1.67, 1.67, 21.56], [4.47, 4.47, 21.56], [3.03, 3.11, 23.59], [0.82, 5.43, 24.02], [0.05, 0.04, 25.63], [3.42, 2.8, 25.72], [4.91, 1.33, 24.72], [1.12, 5.09, 26.96], [4.8, 4.77, 25.56], [1.46, 1.42, 25.61], [5.3, 0.91, 27.23], [0.12, 3.04, 50.58], [1.66, 4.58, 49.18], [4.69, 4.62, 49.32], [4.73, 1.51, 49.18], [1.7, 1.47, 49.32], [0.13, 6.12, 47.59], [3.19, 3.04, 47.59], [1.66, 1.51, 45.99], [4.73, 1.51, 45.93], [4.73, 4.58, 45.99], [1.66, 4.58, 45.93], [0.12, 3.04, 44.32], [3.19, 6.11, 44.32], [1.66, 4.57, 42.68], [4.73, 4.57, 42.68], [4.73, 1.5, 42.68], [1.66, 1.5, 42.68], [0.12, 6.11, 41.03], [3.19, 3.04, 41.03], [1.66, 1.5, 39.38], [4.73, 1.5, 39.38], [4.73, 4.57, 39.38], [1.66, 4.57, 39.38], [0.12, 3.04, 37.73], [3.19, 6.11, 37.73], [1.66, 4.57, 36.08], [4.73, 4.57, 36.08], [4.73, 1.5, 36.08], [1.66, 1.5, 36.08], [0.12, 6.11, 34.43], [3.19, 3.04, 34.43], [1.66, 1.51, 32.81], [4.73, 1.5, 32.78], [4.72, 4.57, 32.81], [1.65, 4.58, 32.77], [0.14, 3.05, 31.15], [3.18, 6.1, 31.15], [1.52, 4.7, 29.22], [4.67, 4.52, 29.61], [4.84, 1.39, 29.39], [1.72, 1.56, 29.61], [3.22, 3.01, 28.12]], "relaxed_positions_A": [[6.09, 0.2, 7.02], [6.13, 5.79, 8.85], [3.08, 2.63, 8.7], [4.72, 1.02, 9.35], [1.42, 4.4, 8.64], [4.71, 4.39, 8.68], [1.4, 1.03, 9.31], [0.01, 5.29, 10.77], [3.07, 3.05, 10.85], [3.07, 3.07, 12.88], [6.14, 0.0, 12.88], [1.67, 4.47, 12.88], [4.47, 1.67, 12.88], [1.67, 1.67, 12.88], [4.47, 4.47, 12.88], [3.07, 3.07, 14.86], [6.14, 0.0, 15.23], [0.0, 0.0, 17.22], [3.07, 3.07, 17.22], [4.74, 1.4, 17.22], [1.4, 4.74, 17.22], [4.74, 4.74, 17.22], [1.4, 1.4, 17.22], [0.0, 0.0, 19.2], [3.07, 3.07, 19.58], [3.07, 3.07, 21.56], [0.0, 0.0, 21.56], [1.67, 4.47, 21.56], [4.47, 1.67, 21.56], [1.67, 1.67, 21.56], [4.47, 4.47, 21.56], [3.03, 3.13, 23.57], [0.67, 5.56, 23.87], [0.01, 0.07, 25.61], [3.41, 2.79, 25.7], [4.84, 1.38, 24.7], [1.12, 5.09, 26.89], [4.77, 4.78, 25.48], [1.44, 1.44, 25.5], [5.25, 0.97, 27.18], [0.12, 3.03, 50.53], [1.67, 4.57, 49.13], [4.7, 4.61, 49.27], [4.74, 1.5, 49.13], [1.7, 1.46, 49.27], [0.13, 6.11, 47.54], [3.2, 3.03, 47.54], [1.67, 1.5, 45.94], [4.74, 1.5, 45.88], [4.73, 4.57, 45.94], [1.66, 4.57, 45.88], [0.13, 3.03, 44.27], [3.2, 6.1, 44.27], [1.66, 4.56, 42.63], [4.73, 4.56, 42.63], [4.73, 1.49, 42.63], [1.66, 1.49, 42.63], [0.13, 6.1, 40.98], [3.2, 3.03, 40.98], [1.66, 1.49, 39.33], [4.73, 1.49, 39.33], [4.73, 4.56, 39.33], [1.66, 4.56, 39.33], [0.13, 3.03, 37.68], [3.2, 6.1, 37.68], [1.66, 4.56, 36.03], [4.73, 4.56, 36.03], [4.73, 1.49, 36.03], [1.66, 1.49, 36.03], [0.13, 6.1, 34.38], [3.2, 3.03, 34.38], [1.68, 1.51, 32.76], [4.75, 1.48, 32.72], [4.72, 4.55, 32.76], [1.65, 4.58, 32.7], [0.14, 3.04, 31.1], [3.18, 6.09, 31.1], [1.55, 4.68, 29.18], [4.69, 4.52, 29.54], [4.83, 1.39, 29.38], [1.7, 1.54, 29.54], [3.22, 3.0, 28.09]], "largest_force_eV_per_A": 0.052}, "notes_on_the_results": {"warnings": ["The slab of YNiBi carries a field, by which its levels are put 0.19 eV higher at the interface than in its middle. The values are less sure for that.", "In the slab of YNiBi, the elements' potentials have shifted from the bulk's by amounts that differ by 0.45 eV, and their mean places its edges.", "Alone, the slab of YNiBi has states deep in its gap, as a face that isn't fully reconstructed does. Its bare levels, the dipole and the work may therefore be far from a real surface's, and so may the line-up where the crystals hardly bond.", "The joined cell has next to no gap in r²SCAN, so the offsets depend on how the states there are filled.", "The joined cell has rearranged, moving an atom of F in SnF₃ by 1.5 Å, and another search could end elsewhere."]}, "run_times": ["structure search with the learned potential PET-MAD and D3 (82 atoms): 184 s on 16 vCPUs (Intel Xeon).", "r²SCAN+rVV10 potentials and edges of a bulk crystal in our DFT code, 2 runs (3 to 8 atoms): 5 to 10 s each on 16 vCPUs (AMD EPYC).", "HSE06 band edges of a bulk crystal in our DFT code, 2 runs (3 to 8 atoms): 7 to 12 s each on 16 vCPUs (AMD EPYC).", "r²SCAN+rVV10 relaxation of a slab in our DFT code, 3 runs (40 to 82 atoms): 38 to 593 s each on 16 vCPUs (AMD EPYC, Intel Xeon).", "r²SCAN+rVV10 single point of a slab in our DFT code, 3 runs (40 to 82 atoms): 34 to 108 s each on 16 vCPUs (AMD EPYC, Intel Xeon)."]}